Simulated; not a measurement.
{"material": "P6₃/mcm Zr₅Al₃C(10-10) on Pnma CaSnO₃(001)", "family": "metals on semiconductors and insulators", "design": {"substrate": "CaSnO3", "film": "Zr5Al3C", "fit": 1}, "method": "One abrupt interface between two stoichiometric slabs in vacuum, at 0 K, with the film strained to the substrate. Indices are on the axes of each space group's standard setting. Each crystal was relaxed beforehand in r²SCAN+rVV10 in VASP. The learned potential PET-MAD ranked its faces and endings, and with D3 chose the arrangement, and but for magnetic metals and some other magnets set the film's thinning and inner displacements and each slab's far face, which DFT holds as they are. r²SCAN+rVV10 in our DFT code (PAW, 480 eV, dipole correction) relaxed up to 6 Å on each side of the interface, and the same atoms of each slab alone, for up to three pairs of endings. The values are those of the pair with the highest work of separation less the cost of its two cuts, which is the potential's less what the bare slabs gain in DFT. Band edges are those of the unstrained bulk crystals in HSE06, plus any spin–orbit shift from r²SCAN in VASP, lined up by the atoms' potentials in each slab's middle, and followed to the interface along any field there.", "check_against_measurements": {"summary": "The barriers were compared with published measurements on 249 pairs, whatever face was measured and with a pair's two barriers related by its measured gap, and were 0.45 eV off for electrons and 0.53 for holes (root mean square), with the largest misses on wide gaps. Their differences between two substrates under one metal beat predicting none, though for electrons only narrowly without the gaps of over 5 eV, but those between two metals on one substrate didn't: they were 0.44 eV off against 0.38, though 70% of those measured at 0.2 eV or more had the right sign. The works were compared with those of 62 pairs, mostly from liquid drops on ceramics or glass and then raised by 28% (the median by which the solid metals' calculated surface energies exceed their liquids' measured surface tensions), and were 0.76 J/m² too high on average, most of all on nitrides, SiC and diamond, and their differences were worse than predicting none (1.04 against 0.54 J/m²). The dipole is unchecked. Where two metals' barriers were calculated to differ by 0.65 eV or more, the measured difference was typically a third of that, so a ranking of metals is the calculation's, and may not hold in real contacts. The 25 electron barriers that were calculated at 0.6 eV or less, with 1.5 eV or more for holes, were 0.5 eV too low on average. About a fifth of the library was added after this comparison: most of its magnets, ordered alloys and semimetals, every crystal of over 24 atoms, and those with Pr, Nd or a noble gas. Eleven electron barriers with those metals, seven of them Cr's, were then 0.77 eV off, or 0.43 without Cr on BN, which was 2.2 eV too low. Three more were stopped unfinished.", "properties": {"electron barrier": {"bar": "missed, with an error in a change of substrate of 0.63 eV, against a bar of 0.40 and 1.31 for predicting no change", "least_change_taken_as_resolved": "0.65 eV"}, "hole barrier": {"bar": "missed, with an error in a change of substrate of 0.80 eV, against a bar of 0.40 and 1.71 for predicting no change", "least_change_taken_as_resolved": "0.8 eV"}}, "failed": {"a barrier's change between two metals on one substrate": "an error of 0.44 eV, against a bar of 0.40 and 0.38 for predicting no change", "work of separation": "an error in a change of 1.04 J/m², against a bar of 0.45 and 0.54 for predicting no change"}}, "known_limit": "Against measurements of liquid metals on crystals with a gap, this method's works of separation did worse than predicting no change. They are those of ideal, clean faces, and can be many times the measured ones, above all on diamond, SiC and nitrides.", "warnings": ["Nothing tests how far the two crystals would react in time, or whether this interface could be grown. Other faces, endings or oxygen contents can give very different values."], "caution": "Some of these results are doubtful; see the notes after them.", "substrate": {"formula": "CaSnO3", "space_group": "Pnma", "lattice_lengths_A": [5.683, 7.885, 5.51], "face": "(001)", "cells_in_the_ending": 1, "outer_planes_before_relaxing": "O₂, O at 0.5 Å, Ca₂Sn₂ at 1.1 Å, O at 1.7 Å", "on_the_relaxed_bare_face": "each element's outermost atom lies at a depth of 0.0 Å for O, 0.5 Å for Ca and 0.9 Å for Sn", "hse06_gap_eV": 4.21, "r2scan_rvv10_gap_without_spin_orbit_coupling_eV": 3.25, "spin_orbit_coupling_included": true, "bare_ionisation_energy_eV": 7.58, "bare_electron_affinity_eV": 3.38}, "film": {"formula": "Zr5Al3C", "space_group": "P6_3/mcm", "lattice_lengths_A": [8.297, 8.297, 5.617], "face": "(10-10)", "cells_in_the_ending": 1, "outer_planes_before_relaxing": "Al₂, Zr₂ at 0.5 Å, Zr₂ at 1.3 Å, Zr₂Al₂C₂ at 2.9 Å", "on_the_relaxed_bare_face": "each element's outermost atom lies at a depth of 0.0 Å for Al, 0.5 Å for Zr and 3.0 Å for C", "note": "The lattice lengths are the unstrained crystal's, and the bare levels the strained film's.", "bare_work_function_eV": 4.6}, "fit": "1 cell of Zr₅Al₃C(10-10) on 1 of CaSnO₃(001), with [0001] along [100], in 44.8 Å² and 106 atoms; the film is strained by +1.2% and −5.0% in the plane and +1.1% along its normal", "values": {"electron_barrier_eV": 0.05, "hole_barrier_eV": 4.15, "work_of_separation_J_per_m2": 3.45, "shortest_distance_across_A": 1.81, "interface_dipole_eV": 1.17}, "standard_errors": {"electron_barrier_eV": 0.2, "hole_barrier_eV": 0.2, "interface_dipole_eV": 0.2}, "definitions": {"electron_barrier_eV": "The substrate's conduction edge less the Fermi level.", "hole_barrier_eV": "The Fermi level less the substrate's valence edge.", "work_of_separation_J_per_m2": "The energy to part the interface into two relaxed slabs, with the film still strained.", "shortest_distance_across_A": "The shortest distance between an atom of the substrate and one of the film.", "interface_dipole_eV": "How far joining raises the film's levels against the substrate's, from where a common vacuum level puts them.", "standard_errors": "Rough allowances for tied endings, a field in a slab, charge in r²SCAN's bands or a semimetal's gap on the k-mesh. They aren't statistical, and leave out the method's own error."}, "search": ["the learned potential PET-MAD, with D3's dispersion, relaxed 32 placings, and has a work of separation of 3.80 J/m² for this one", "CaSnO₃ ends, before relaxing and in one cell of its face, in O₂, O at 0.5 Å, Ca₂Sn₂ at 1.1 Å, O at 1.7 Å", "Zr₅Al₃C ends, before relaxing and in one cell of its face, in Al₂, Zr₂ at 0.5 Å, Zr₂ at 1.3 Å, Zr₂Al₂C₂ at 2.9 Å"], "other_endings": [], "bonding": "shortest distance across 1.81 Å (Al–O, the film's atom first); contacts within 1.17 times their covalent radii and 0.7 Å of both atoms' shortest: Al–O 2.2 per nm² at 1.81 Å, Zr–O 17.9 per nm² at 2.07–2.48 Å, Zr–Sn 2.2 per nm² at 2.84 Å, Al–Ca 2.2 per nm² at 3.14 Å", "structure": {"cell_A": [[5.683, 0.0, 0.0], [0.0, 7.885, 0.0], [0.0, 0.0, 46.08]], "symbols": "O O O Ca Sn Sn Ca O O O O O O Ca Sn Sn Ca O O O O O O Ca Sn Sn Ca O O O O O O Ca Sn Sn Ca O O O O O O Ca Sn Sn Ca O O O O O O Ca Sn Sn Ca O O O O O O Ca Sn Sn Ca O O O Al Al Zr Zr Zr Zr Zr Zr Al Al C C Zr Zr Zr Zr Al Al Al Al Zr Zr Zr Zr Zr Zr Al Al C C Zr Zr Zr Zr Al Al", "substrate_atoms": 70, "positions_from_the_learned_potential_A": [[1.86, 3.87, 6.59], [1.86, 0.08, 6.59], [5.35, 5.91, 6.8], [2.93, 1.97, 7.34], [0.15, 7.81, 7.53], [0.15, 4.02, 7.53], [2.97, 5.92, 7.07], [5.31, 1.97, 7.6], [4.0, 4.3, 8.52], [4.0, 7.53, 8.52], [1.01, 4.28, 9.33], [1.01, 7.54, 9.33], [2.57, 1.97, 9.61], [5.34, 5.91, 10.21], [2.83, 7.88, 10.2], [2.83, 3.94, 10.2], [0.27, 1.97, 10.3], [3.05, 5.91, 10.78], [4.5, 3.5, 11.33], [4.5, 0.44, 11.33], [1.7, 3.52, 11.9], [1.7, 0.43, 11.9], [0.22, 5.91, 12.41], [3.15, 1.97, 12.9], [0.0, 0.0, 12.98], [0.0, 3.94, 12.98], [2.54, 5.91, 13.06], [5.47, 1.97, 13.55], [3.98, 4.37, 14.07], [3.98, 7.46, 14.07], [1.14, 4.37, 14.65], [1.14, 7.46, 14.65], [2.62, 1.97, 15.17], [5.38, 5.91, 15.66], [2.84, 0.0, 15.74], [2.84, 3.94, 15.74], [0.31, 1.97, 15.81], [3.06, 5.91, 16.31], [4.54, 3.52, 16.82], [4.54, 0.43, 16.82], [1.7, 3.52, 17.41], [1.7, 0.43, 17.41], [0.22, 5.91, 17.92], [3.15, 1.97, 18.41], [0.0, 0.0, 18.49], [0.0, 3.94, 18.49], [2.54, 5.91, 18.57], [5.47, 1.97, 19.06], [3.98, 4.37, 19.58], [3.98, 7.46, 19.58], [1.11, 4.33, 20.22], [1.14, 7.49, 20.2], [2.61, 1.98, 20.75], [5.39, 5.93, 21.09], [2.86, 7.88, 21.24], [2.84, 3.96, 21.25], [0.28, 2.04, 21.25], [3.12, 5.91, 21.83], [4.5, 3.48, 22.45], [4.59, 0.47, 22.29], [1.74, 3.61, 23.01], [1.87, 0.29, 23.06], [0.29, 5.91, 23.33], [3.14, 2.01, 23.84], [0.0, 7.84, 23.97], [5.62, 4.03, 24.12], [2.49, 5.84, 24.02], [3.97, 1.77, 26.1], [2.54, 4.2, 26.06], [1.39, 6.85, 26.06], [1.3, 6.73, 39.49], [4.15, 1.91, 39.49], [2.74, 4.33, 38.94], [5.56, 4.32, 38.91], [4.15, 7.35, 38.09], [1.31, 1.3, 38.09], [1.31, 6.47, 36.53], [4.15, 2.17, 36.53], [1.32, 3.6, 36.53], [4.13, 5.05, 36.53], [2.73, 0.38, 36.51], [5.57, 0.38, 36.51], [1.31, 1.3, 34.9], [4.15, 7.35, 34.9], [2.73, 4.33, 34.11], [5.57, 4.33, 34.12], [4.15, 1.95, 33.63], [1.3, 6.7, 33.62], [1.3, 2.76, 32.19], [4.15, 5.89, 32.2], [2.73, 0.38, 31.71], [5.57, 0.39, 31.7], [4.14, 3.42, 30.88], [1.31, 5.23, 30.88], [1.28, 2.53, 29.25], [4.16, 6.11, 29.24], [1.25, 7.56, 29.32], [4.19, 1.1, 29.32], [2.73, 4.3, 29.27], [5.57, 4.32, 29.31], [1.38, 5.28, 27.65], [4.11, 3.37, 27.62], [2.74, 0.31, 26.94], [5.59, 0.46, 26.79], [4.35, 5.87, 26.45], [1.33, 2.81, 26.37]], "relaxed_positions_A": [[1.86, 3.87, 6.59], [1.86, 0.08, 6.59], [5.35, 5.91, 6.8], [2.93, 1.97, 7.34], [0.15, 7.81, 7.53], [0.15, 4.02, 7.53], [2.97, 5.92, 7.07], [5.31, 1.97, 7.6], [4.0, 4.3, 8.52], [4.0, 7.53, 8.52], [1.01, 4.28, 9.33], [1.01, 7.54, 9.33], [2.57, 1.97, 9.61], [5.34, 5.91, 10.21], [2.83, 7.88, 10.2], [2.83, 3.94, 10.2], [0.27, 1.97, 10.3], [3.05, 5.91, 10.78], [4.5, 3.5, 11.33], [4.5, 0.44, 11.33], [1.7, 3.52, 11.9], [1.7, 0.43, 11.9], [0.22, 5.91, 12.41], [3.15, 1.97, 12.9], [0.0, 0.0, 12.98], [0.0, 3.94, 12.98], [2.54, 5.91, 13.06], [5.47, 1.97, 13.55], [3.98, 4.37, 14.07], [3.98, 7.46, 14.07], [1.14, 4.37, 14.65], [1.14, 7.46, 14.65], [2.62, 1.97, 15.17], [5.38, 5.91, 15.66], [2.84, 0.0, 15.74], [2.84, 3.94, 15.74], [0.31, 1.97, 15.81], [3.06, 5.91, 16.31], [4.54, 3.52, 16.82], [4.54, 0.43, 16.82], [1.7, 3.52, 17.41], [1.7, 0.43, 17.41], [0.22, 5.91, 17.92], [3.15, 1.97, 18.41], [0.0, 0.0, 18.49], [0.0, 3.94, 18.49], [2.54, 5.91, 18.57], [5.47, 1.97, 19.06], [3.98, 4.37, 19.58], [3.98, 7.46, 19.58], [1.13, 4.35, 20.17], [1.15, 7.45, 20.17], [2.59, 1.96, 20.69], [5.38, 5.91, 21.13], [2.86, 7.87, 21.25], [2.84, 3.94, 21.25], [0.3, 2.02, 21.29], [3.12, 5.91, 21.84], [4.51, 3.46, 22.36], [4.59, 0.45, 22.28], [1.74, 3.57, 22.97], [1.83, 0.35, 23.0], [0.34, 5.9, 23.33], [3.14, 2.01, 23.88], [0.01, 7.82, 23.96], [5.6, 3.99, 24.09], [2.49, 5.78, 24.1], [3.91, 1.79, 26.09], [2.4, 4.22, 26.03], [1.47, 6.93, 26.02], [1.28, 6.78, 39.56], [4.13, 1.96, 39.56], [2.72, 4.38, 39.01], [5.54, 4.37, 38.98], [4.13, 7.4, 38.16], [1.3, 1.35, 38.16], [1.29, 6.53, 36.6], [4.14, 2.23, 36.6], [1.31, 3.65, 36.6], [4.12, 5.1, 36.6], [2.71, 0.43, 36.58], [5.55, 0.43, 36.58], [1.29, 1.35, 34.97], [4.13, 7.41, 34.97], [2.71, 4.38, 34.18], [5.55, 4.38, 34.19], [4.14, 2.0, 33.69], [1.29, 6.76, 33.69], [1.29, 2.82, 32.26], [4.13, 5.94, 32.26], [2.71, 0.44, 31.77], [5.55, 0.44, 31.77], [4.13, 3.47, 30.93], [1.3, 5.28, 30.93], [1.27, 2.58, 29.34], [4.12, 6.17, 29.33], [1.17, 7.62, 29.36], [4.23, 1.15, 29.35], [2.71, 4.35, 29.3], [5.56, 4.39, 29.32], [1.38, 5.35, 27.68], [4.09, 3.41, 27.66], [2.73, 0.35, 27.01], [5.58, 0.54, 26.73], [4.42, 5.93, 26.57], [1.31, 2.85, 26.46]], "largest_force_eV_per_A": 0.066}, "notes_on_the_results": {"warnings": ["The Fermi level has reached r²SCAN's own conduction band, whose carriers hold it back, so the barriers are less sure. The edges are read just behind the relaxed atoms.", "The joined cell has rearranged, moving an atom of O in CaSnO₃ by 2.7 Å, and another search could end elsewhere.", "The crystals have begun to react or mix, and the values include that. These atoms have lost at least half of their shortest bonds to their own crystal, and are bonded to the other: 1 O of CaSnO₃ (from Sn to Zr) and 1 O of CaSnO₃ (from Sn to Al)."]}, "run_times": ["structure search with the learned potential PET-MAD and D3 (106 atoms): 286 s on 16 vCPUs (AMD EPYC).", "r²SCAN+rVV10 potentials and edges of a bulk crystal in our DFT code (20 atoms): 6 s on 16 vCPUs (AMD EPYC).", "HSE06 band edges of a bulk crystal in our DFT code (20 atoms): 8 s on 60 vCPUs (AMD EPYC).", "r²SCAN+rVV10 relaxation of a slab in our DFT code, 3 runs (36 to 106 atoms): 39 to 244 s each on 16 vCPUs (AMD EPYC, Intel Xeon).", "r²SCAN+rVV10 single point of a slab in our DFT code, 3 runs (36 to 106 atoms): 21 to 256 s each on 16 vCPUs (AMD EPYC, Intel Xeon)."]}